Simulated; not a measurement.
{"formula": "Ga7S10", "space_group": "R32", "property": "pair of antisites", "of": {"defect": "Ga and S on each other's sites", "ends_as": "another defect, in which an exchanged atom lies far from the site that it was given", "charge": 0}, "method": {"name": "r²SCAN supercell, relaxed in a fixed cell", "program": "dft", "known_error": "It wasn't checked against measurement; in our tests larger cells changed it by up to 0.52 eV, and may change it by more where the two atoms aren't neighbours or leave their sites."}, "notes": ["Two nearby atoms of unlike elements, from among Ga and S, were exchanged in a supercell of 68 atoms that repeats every 12.9 Å, and all atoms were relaxed in the fixed cell.", "Only the neutral defect was calculated, though in a crystal with a gap a charged one may cost less.", "An element's sites are numbered in the order in which the structure lists them.", "The remaining notes are on the crystal's structure and ground state.", "The gap in r²SCAN is typically 20 to 30% too narrow, by our tests."], "caution": "Some of these results are doubtful; see the notes after them.", "structure": {"cell": {"a": 12.852, "c": 16.15}, "sites": [["Ga", "6c", 0, 0, 0.0759], ["Ga", "18f", 0.0073, 0.4177, 0.7498], ["Ga", "18f", 0.0781, 0.1937, 0.2732], ["S", "6c", 0, 0, 0.3257], ["S", "9d", 0.5796, 0, 0], ["S", "9e", 0.1835, 0, 0.5], ["S", "18f", 0.0322, 0.4632, 0.3889], ["S", "18f", 0.0638, 0.8754, 0.1338]], "relaxed_in": "r²SCAN", "starting_structure": "a guess, made by putting other elements into another crystal's structure, and relaxing or resizing it with learned potentials"}, "values": {"energy_to_exchange_two_nearby_atoms_eV": 3.16}, "ground_state": {"method": "r²SCAN", "program": "dft", "energy_above_hull_meV_per_atom": 5, "magnetic_order": "none"}, "notes_on_the_results": {"notes": ["The cheapest pair that stays exchanged is Ga2–S3 (2.21 Å), whose exchange takes 3.16 eV.", "The exchanged S ends 1.7 Å and the exchanged Ga ends 1.2 Å from the site that it was given, so the energy is that of what the swap turns into, and not of a plain pair of antisites. The distances that shorten by 0.4 Å or more, to under 3.6 Å, are 2 Ga–S from 3.85 to 2.46 Å, 1 Ga–Ga from 3.77 to 2.93 Å, 1 Ga–Ga from 3.78 to 3.37 Å, 1 Ga–S from 3.85 to 3.26 Å, 2 S–S from 4.19 to 3.13 Å, 1 Ga–S from 4.84 to 3.37 Å and 1 more, which may include new bonds. In all, 2 S and 1 Ga move by 0.9 to 1.7 Å.", "The crystal's gap in r²SCAN is 2.69 eV, and the swap leaves 2.0 electrons in it, about 0.3 eV above the valence band.", "A learned potential (PET-OMat) finds that Ga2–S3 (2.21 Å) goes back, so DFT started that pair from the undistorted crystal. DFT also relaxed that pair again after a random shake of the nearby atoms, which breaks any symmetry, and from one further structure that the potential suggested. The potential's structure led to the form that counts. Other minima may still be lower. Also relaxed: Ga2–S3 (2.21 Å) from the undistorted crystal, 0.65 eV higher; Ga1–S5 (2.33 Å), 0.79 eV higher; Ga1–S2 (5.54 Å) from its first guess, 1.13 eV higher; Ga1–S2 (5.67 Å) from its first guess, 1.47 eV higher; Ga1–S2 (5.67 Å) from a pushed guess, 1.55 eV higher; Ga3–S2 (4.78 Å), 1.62 eV higher; Ga1–S2 (5.54 Å) from a pushed guess, 1.71 eV higher; Ga2–S2 (4.17 Å), 1.75 eV higher; Ga1–S3 (5.70 Å), 1.78 eV higher; Ga2–S3 (5.01 Å) from a pushed guess, 2.00 eV higher; Ga3–S3 (3.77 Å) from its first guess, 2.00 eV higher; Ga2–S4 (2.35 Å), 2.02 eV higher; and 8 more. Ga3–S2 (2.23 Å), Ga2–S5 (2.29 Å) and Ga3–S5 (2.34 Å) don't count, since on relaxing one of the two atoms goes back to its own site. Further pairs were relaxed only with that potential, which puts Ga1–S4 (4.14 Å), Ga2–S4 (2.32 Å), Ga3–S4 (2.33 Å) and 10 more higher, though it can misrank them."]}, "run_times": {"this_property": ["The learned potential PET-OMat, relaxations of a supercell with an antisite pair, 2 runs (68 atoms): 85 s (22 defect positions) and 91 s (10 defect positions) on 16 vCPUs.", "r²SCAN relaxation in a fixed cell, 26 runs (68 atoms, 4 k-points): from 19 s (7 steps) to 1.7 min (27 steps) on 16 vCPUs (AMD EPYC), summing to 16 min.", "r²SCAN single point, 51 runs (68 atoms): from 14 s (4 k-points, spin-polarised) to 35 s (16 k-points) on 16 vCPUs, summing to 23 min.", "r²SCAN single point, 2 runs (34 atoms): 18 s (2×2×2 k-mesh) and 34 s (32 k-points) on 4 vCPUs (AMD EPYC).", "r²SCAN relaxation in a fixed cell, 5 runs (68 atoms, 4 k-points): from 1.9 min (6 steps) to 3.2 min (7 steps) on 4 vCPUs (Intel Xeon), summing to 12 min.", "r²SCAN single point, 9 runs (68 atoms): from 88 s (4 k-points, spin-polarised) to 3.9 min (16 k-points) on 4 vCPUs (Intel Xeon), summing to 21 min.", "The learned potential PET-OMat, relaxations of a supercell with an antisite pair, after pushes and from DFT's structure, 2 runs (68 atoms): 82 to 94 s each on 4 vCPUs (AMD EPYC).", "Together these used 14 vCPU-hours.", "Its runs, timed or not, include those on the perfect crystal."]}}